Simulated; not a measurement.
{"material": "I-42m Cu₂ZnGeS₄(110) on P-4m2 InGaSb₂(100) [zincblende (110)]", "family": "junctions of semiconductors and insulators", "design": {"substrate": "InGaSb2", "film": "Cu2ZnGeS4", "fit": 1}, "method": "One abrupt interface between two stoichiometric slabs in vacuum, at 0 K, with the film strained to the substrate. Indices are on the axes of each space group's standard setting. Each crystal was relaxed beforehand in r²SCAN+rVV10 in VASP. The learned potential PET-MAD ranked its faces and endings, and with D3 chose the arrangement, and but for magnetic metals and some other magnets set the film's thinning and inner displacements and each slab's far face, which DFT holds as they are. r²SCAN+rVV10 in our DFT code (PAW, 480 eV, dipole correction) relaxed up to 6 Å on each side of the interface, and the same atoms of each slab alone, for up to three pairs of endings. The values are those of the pair with the highest work of separation less the cost of its two cuts, which is the potential's less what the bare slabs gain in DFT. Band edges are those of the unstrained bulk crystals in HSE06, plus any spin–orbit shift from r²SCAN in VASP, lined up by the atoms' potentials in each slab's middle, and followed to the interface along any field there.", "check_against_measurements": {"summary": "The valence offsets were compared with published measurements on 103 pairs, whatever face was measured, and the conduction offsets on 40, many of them derived from measured gaps. They were 0.91 and 0.93 eV off (root mean square). Half of the valence offsets were within 0.38 eV, but 19 missed by over 1 eV, and the worst by 3.9 eV. Sorted afterwards, those with a face that is said to be made neutral by a partly filled plane, or with a warning of a field, did no better than predicting no change, and those with a gap of over 6 eV were about 1.2 eV off. The work and the dipole are unchecked. About a fifth of the library was added after this comparison: most of its magnets, ordered alloys and semimetals, every crystal of over 24 atoms, and those with Pr, Nd or a noble gas.", "properties": {"valence offset": {"bar": "missed, with a mean error in a change of 0.92 eV, against a bar of 0.35 and 1.76 for predicting no change", "least_change_taken_as_resolved": "0.95 eV"}, "conduction offset": {"bar": "missed, with a mean error in a change of 0.70 eV, against a bar of 0.35 and 1.42 for predicting no change", "least_change_taken_as_resolved": "0.95 eV"}}}, "known_limit": "Our DFT code often warns that a k-mesh, which is shifted off Γ, lacks the crystal's symmetry. For 107 bulk crystals with that warning, the HSE06 gaps were within 0.1 eV of VASP's. Its effect on the slabs is untested.", "warnings": ["Under this face, InGaSb₂'s ordered cell has planes with unlike shares of In and Ga, where a random alloy's are alike. So its bare levels and the values belong to this ordering and ending, and needn't be the alloy's.", "InGaSb₂ is a small ordered cell, which stands for a crystal whose mixed atoms are usually disordered. Its gap and band edges may differ from a random one's by a few tenths of an eV.", "Nothing tests how far the two crystals would react in time, or whether this interface could be grown. Other faces, endings or oxygen contents can give very different values."], "caution": "Some of these results are doubtful; see the notes after them.", "substrate": {"formula": "InGaSb2", "space_group": "P-4m2", "lattice_lengths_A": [4.445, 4.445, 6.388], "face": "(100)", "cells_in_the_ending": 1, "outer_planes_before_relaxing": "GaSb, InSb at 2.2 Å", "on_the_relaxed_bare_face": "each element's outermost atom lies at a depth of 0.0 Å for Sb, 0.9 Å for Ga and 2.4 Å for In", "hse06_gap_eV": 0.11, "r2scan_rvv10_gap_without_spin_orbit_coupling_eV": 0.06, "spin_orbit_coupling_included": true, "bare_ionisation_energy_eV": 4.59, "bare_electron_affinity_eV": 4.47}, "film": {"formula": "Cu2ZnGeS4", "space_group": "I-42m", "lattice_lengths_A": [5.262, 5.262, 10.58], "face": "(110)", "cells_in_the_ending": 1, "outer_planes_before_relaxing": "CuS, ZnGeS₂ at 1.9 Å (the cut goes through a plane of Cu₂S₂, and leaves it partly filled, with CuS)", "on_the_relaxed_bare_face": "each element's outermost atom lies at a depth of 0.0 Å for S, 0.8 Å for Cu, 1.9 Å for Ge and 2.4 Å for Zn", "note": "The lattice lengths are the unstrained crystal's, and the bare levels the strained film's.", "hse06_gap_eV": 1.66, "r2scan_rvv10_gap_without_spin_orbit_coupling_eV": 0.8, "spin_orbit_coupling_included": true, "bare_ionisation_energy_eV": 6.16, "bare_electron_affinity_eV": 4.5}, "fit": "2 cells of Cu₂ZnGeS₄(110) on 3 of InGaSb₂(100), with [1-10] along [011], in 85.2 Å² and 156 atoms; the film is strained by +5.0% and +3.0% in the plane and −2.7% along its normal", "values": {"valence_offset_eV": -0.74, "conduction_offset_eV": 0.81, "work_of_separation_J_per_m2": 0.69, "shortest_distance_across_A": 2.41, "interface_dipole_eV": 0.83, "alignment": "straddling (type I), with the lower conduction edge in InGaSb₂ and the higher valence edge in InGaSb₂"}, "standard_errors": {}, "definitions": {"valence_offset_eV": "The film's valence edge less the substrate's.", "conduction_offset_eV": "The film's conduction edge less the substrate's.", "work_of_separation_J_per_m2": "The energy to part the interface into two relaxed slabs, with the film still strained.", "shortest_distance_across_A": "The shortest distance between an atom of the substrate and one of the film.", "interface_dipole_eV": "How far joining raises the film's levels against the substrate's, from where a common vacuum level puts them."}, "search": ["the learned potential PET-MAD, with D3's dispersion, relaxed 32 placings of 2 pairs of endings, and has a work of separation of 0.68 J/m² for this one", "InGaSb₂ ends, before relaxing and in one cell of its face, in GaSb, InSb at 2.2 Å", "Cu₂ZnGeS₄ ends, before relaxing and in one cell of its face, in CuS, ZnGeS₂ at 1.9 Å (the cut goes through a plane of Cu₂S₂, and leaves it partly filled, with CuS)", "InGaSb₂'s indices are on its ordered cell's axes, and its (100) is the (110) face of its parent zincblende"], "other_endings": ["in the same DFT with InGaSb₂ ending in InSb, GaSb at 2.2 Å, which ranks 0.09 J/m² behind: valence offset −1.05 eV, conduction offset +0.50 eV, dipole +0.67 eV and work of separation 0.60 J/m², with a bare ionisation energy of 4.44 eV for InGaSb₂ and Cu–Sb nearest across (its joined cell's furthest atom, of Cu, moved 0.79 Å)"], "bonding": "shortest distance across 2.41 Å (S–Ga, the film's atom first); contacts within 1.17 times their covalent radii and 0.7 Å of both atoms' shortest: S–Ga 2.3 per nm² at 2.41–2.47 Å, Cu–Ga 2.3 per nm² at 2.51–2.53 Å, Cu–Sb 2.3 per nm² at 2.57–2.75 Å, Zn–Sb 2.3 per nm² at 2.70–2.91 Å", "structure": {"cell_A": [[4.445, 6.388, 0.0], [-8.889, 6.388, 0.0], [0.0, 0.0, 57.6]], "symbols": "In Sb Ga Sb In Sb Ga Sb In Sb Ga Sb In Sb Ga Sb In Sb Ga Sb In Sb Ga Sb In Sb Ga Sb In Sb Ga Sb In Sb Ga Sb In Sb Ga Sb In Sb Ga Sb In Sb Ga Sb In Sb Ga Sb In Sb Ga Sb In Sb Ga Sb Cu S Zn Ge S S S Cu Cu S Zn Ge S S S Cu Cu S Zn Ge S S S Cu Cu S Zn Ge S S S Cu Cu S Zn Ge S S S Cu Cu S Zn Ge S S S Cu Cu S Zn Ge S S S Cu Cu S Zn Ge S S S Cu Cu S Zn Ge S S S Cu Cu S Zn Ge S S S Cu Cu S Zn Ge S S S Cu Cu S Zn Ge S S S Cu", "substrate_atoms": 60, "positions_from_the_learned_potential_A": [[-4.45, 5.94, 7.93], [-2.23, 10.85, 7.18], [-2.22, 9.63, 9.57], [-4.44, 8.14, 9.62], [-4.44, 6.39, 11.84], [-2.22, 11.07, 11.84], [-2.22, 9.58, 14.06], [-4.44, 8.1, 14.06], [-4.44, 6.39, 16.29], [-2.22, 11.07, 16.29], [-2.22, 9.58, 18.51], [-4.44, 8.1, 18.51], [-4.44, 6.39, 20.73], [-2.22, 11.07, 20.73], [-2.25, 9.56, 22.92], [-4.47, 8.09, 22.94], [-4.38, 6.28, 25.1], [-2.26, 11.1, 25.12], [-2.39, 9.29, 27.02], [-4.51, 7.84, 27.43], [-4.45, 12.33, 7.93], [2.22, 4.46, 7.18], [2.23, 3.25, 9.57], [0.0, 1.75, 9.62], [0.0, 0.0, 11.84], [2.22, 4.68, 11.84], [2.22, 3.19, 14.06], [0.0, 1.71, 14.06], [0.0, 0.0, 16.29], [2.22, 4.68, 16.29], [2.22, 3.19, 18.51], [0.0, 1.71, 18.51], [0.0, 0.0, 20.73], [2.22, 4.68, 20.73], [2.23, 3.25, 22.95], [0.05, 1.71, 23.01], [0.1, 0.22, 25.42], [2.29, 4.89, 25.06], [-6.43, 9.58, 27.04], [0.16, 1.81, 27.91], [-0.01, 5.94, 7.93], [-2.23, 4.46, 7.18], [-2.22, 3.25, 9.57], [0.0, 8.14, 9.62], [-0.0, 6.39, 11.84], [-2.22, 4.68, 11.84], [-2.22, 3.19, 14.06], [-0.0, 8.1, 14.06], [-0.0, 6.39, 16.29], [-2.22, 4.68, 16.29], [-2.22, 3.19, 18.51], [-0.0, 8.1, 18.51], [-0.0, 6.39, 20.73], [-2.22, 4.68, 20.73], [-2.21, 3.11, 22.89], [-0.04, 8.06, 23.01], [-0.13, 6.32, 25.27], [-2.23, 4.49, 25.12], [-2.38, 2.99, 27.35], [-0.18, 7.91, 27.69], [-0.88, 1.44, 49.6], [1.06, 1.59, 50.42], [-2.07, 4.03, 48.07], [-6.98, 7.27, 48.57], [-0.08, 5.0, 48.59], [1.88, 8.15, 48.38], [0.9, 1.77, 46.7], [0.88, 4.1, 46.71], [-1.23, 0.91, 46.64], [-3.58, 4.97, 46.6], [-6.85, 7.33, 44.84], [-2.41, 4.14, 44.84], [-2.39, 1.83, 44.83], [-0.25, 4.9, 44.83], [-3.56, 4.98, 43.07], [-1.27, 0.91, 43.03], [0.95, 4.11, 43.02], [0.88, 1.78, 42.98], [-2.4, 4.13, 41.21], [-6.85, 7.34, 41.22], [-0.17, 5.03, 41.21], [1.98, 8.1, 41.21], [0.88, 1.78, 39.45], [0.96, 4.11, 39.41], [-1.27, 0.92, 39.4], [-3.56, 4.98, 39.36], [-6.85, 7.33, 37.59], [-2.41, 4.14, 37.6], [-2.39, 1.83, 37.59], [-0.25, 4.9, 37.59], [-3.56, 4.98, 35.83], [-1.27, 0.91, 35.79], [0.95, 4.11, 35.78], [0.88, 1.78, 35.74], [-2.4, 4.13, 34.01], [-6.84, 7.32, 33.97], [-0.18, 5.04, 33.98], [1.94, 8.11, 34.02], [0.87, 1.77, 32.23], [1.02, 4.07, 32.24], [3.21, 7.26, 32.3], [-3.58, 5.01, 32.19], [-0.06, 7.35, 30.32], [-2.36, 4.06, 30.57], [-2.29, 1.83, 30.51], [-0.23, 4.91, 30.47], [-3.3, 4.78, 28.69], [-5.42, 3.9, 28.84], [-3.1, 7.83, 49.6], [-1.16, 7.98, 50.42], [-4.29, 10.41, 48.07], [-0.31, 7.27, 48.57], [-6.75, 5.0, 48.59], [-4.79, 8.15, 48.38], [-1.32, 8.15, 46.7], [-1.35, 10.49, 46.71], [-3.46, 7.29, 46.64], [3.08, 4.97, 46.6], [-0.18, 7.33, 44.84], [-4.63, 10.53, 44.84], [-4.61, 8.22, 44.83], [-2.47, 11.29, 44.83], [3.1, 4.98, 43.07], [-3.49, 7.3, 43.03], [-5.71, 4.11, 43.02], [-1.34, 8.17, 42.98], [-4.63, 10.52, 41.21], [-0.19, 7.34, 41.22], [-6.84, 5.03, 41.21], [-4.69, 8.1, 41.21], [-1.34, 8.17, 39.45], [-5.71, 4.11, 39.41], [-3.49, 7.3, 39.4], [3.1, 4.98, 39.36], [-0.18, 7.33, 37.59], [-4.63, 10.53, 37.6], [-4.61, 8.22, 37.59], [-2.47, 11.29, 37.59], [3.1, 4.98, 35.83], [-3.49, 7.3, 35.79], [-5.71, 4.11, 35.78], [-1.34, 8.17, 35.74], [-4.58, 10.5, 34.01], [-0.22, 7.35, 33.95], [-6.79, 5.01, 33.92], [-4.67, 8.09, 33.99], [-1.35, 8.17, 32.12], [-5.74, 4.13, 32.01], [-3.52, 7.34, 32.14], [3.14, 4.97, 32.2], [-7.12, 7.37, 30.18], [-4.72, 10.46, 30.39], [-4.79, 8.22, 30.42], [-2.51, 11.26, 30.17], [3.04, 4.96, 28.67], [1.03, 4.0, 28.91]], "relaxed_positions_A": [[-4.45, 5.94, 7.93], [-2.23, 10.85, 7.18], [-2.22, 9.63, 9.57], [-4.44, 8.14, 9.62], [-4.44, 6.39, 11.84], [-2.22, 11.07, 11.84], [-2.22, 9.58, 14.06], [-4.44, 8.1, 14.06], [-4.44, 6.39, 16.29], [-2.22, 11.07, 16.29], [-2.22, 9.58, 18.51], [-4.44, 8.1, 18.51], [-4.44, 6.39, 20.73], [-2.22, 11.07, 20.73], [-2.25, 9.58, 22.93], [-4.47, 8.1, 22.92], [-4.35, 6.33, 25.07], [-2.24, 11.11, 25.14], [-2.43, 9.26, 27.0], [-4.5, 7.75, 27.44], [-4.45, 12.33, 7.93], [2.22, 4.46, 7.18], [2.23, 3.25, 9.57], [0.0, 1.75, 9.62], [0.0, 0.0, 11.84], [2.22, 4.68, 11.84], [2.22, 3.19, 14.06], [0.0, 1.71, 14.06], [0.0, 0.0, 16.29], [2.22, 4.68, 16.29], [2.22, 3.19, 18.51], [0.0, 1.71, 18.51], [0.0, 0.0, 20.73], [2.22, 4.68, 20.73], [2.23, 3.26, 22.95], [0.05, 1.7, 23.01], [0.12, 0.23, 25.45], [2.31, 4.89, 25.07], [-6.38, 9.55, 27.03], [0.16, 1.79, 27.92], [-0.01, 5.94, 7.93], [-2.23, 4.46, 7.18], [-2.22, 3.25, 9.57], [0.0, 8.14, 9.62], [0.0, 6.39, 11.84], [-2.22, 4.68, 11.84], [-2.22, 3.19, 14.06], [0.0, 8.1, 14.06], [0.0, 6.39, 16.29], [-2.22, 4.68, 16.29], [-2.22, 3.19, 18.51], [0.0, 8.1, 18.51], [0.0, 6.39, 20.73], [-2.22, 4.68, 20.73], [-2.21, 3.11, 22.89], [-0.04, 8.05, 23.03], [-0.13, 6.31, 25.28], [-2.24, 4.48, 25.13], [-2.35, 2.94, 27.36], [-0.18, 7.91, 27.7], [-0.89, 1.41, 49.64], [1.05, 1.56, 50.45], [-2.08, 4.0, 48.1], [-6.99, 7.24, 48.6], [-0.09, 4.97, 48.63], [1.87, 8.12, 48.41], [0.9, 1.74, 46.73], [0.87, 4.07, 46.74], [-1.24, 0.88, 46.68], [-3.59, 4.94, 46.64], [-6.86, 7.3, 44.87], [-2.42, 4.11, 44.87], [-2.4, 1.81, 44.87], [-0.25, 4.88, 44.87], [-3.57, 4.95, 43.1], [-1.28, 0.89, 43.06], [0.95, 4.08, 43.05], [0.87, 1.76, 43.01], [-2.41, 4.11, 41.25], [-6.86, 7.31, 41.25], [-0.18, 5.0, 41.25], [1.97, 8.07, 41.25], [0.87, 1.75, 39.48], [0.95, 4.08, 39.44], [-1.28, 0.89, 39.43], [-3.57, 4.95, 39.39], [-6.86, 7.3, 37.63], [-2.42, 4.11, 37.63], [-2.4, 1.81, 37.63], [-0.25, 4.88, 37.63], [-3.57, 4.95, 35.86], [-1.28, 0.89, 35.82], [0.95, 4.08, 35.81], [0.87, 1.76, 35.77], [-2.41, 4.11, 34.03], [-6.85, 7.31, 33.99], [-0.18, 5.02, 34.01], [1.94, 8.09, 34.05], [0.86, 1.75, 32.25], [1.01, 4.07, 32.25], [3.18, 7.28, 32.31], [-3.59, 4.99, 32.2], [-0.06, 7.31, 30.34], [-2.37, 4.04, 30.57], [-2.3, 1.82, 30.51], [-0.22, 4.87, 30.47], [-3.27, 4.74, 28.67], [-5.43, 3.91, 28.8], [-3.11, 7.8, 49.64], [-1.17, 7.95, 50.45], [-4.3, 10.39, 48.1], [-0.32, 7.24, 48.6], [-6.76, 4.97, 48.63], [-4.8, 8.12, 48.41], [-1.33, 8.13, 46.73], [-1.35, 10.46, 46.74], [-3.46, 7.27, 46.68], [3.07, 4.94, 46.64], [-0.19, 7.3, 44.87], [-4.64, 10.5, 44.87], [-4.62, 8.19, 44.87], [-2.48, 11.26, 44.87], [3.1, 4.95, 43.1], [-3.5, 7.27, 43.06], [-5.72, 4.08, 43.05], [-1.35, 8.14, 43.01], [-4.63, 10.49, 41.25], [-0.2, 7.31, 41.25], [-6.84, 5.0, 41.25], [-4.7, 8.07, 41.25], [-1.35, 8.14, 39.48], [-5.72, 4.08, 39.44], [-3.5, 7.28, 39.43], [3.1, 4.95, 39.39], [-0.19, 7.3, 37.63], [-4.64, 10.5, 37.63], [-4.62, 8.19, 37.63], [-2.48, 11.26, 37.63], [3.1, 4.95, 35.86], [-3.5, 7.27, 35.82], [-5.72, 4.08, 35.81], [-1.35, 8.14, 35.77], [-4.6, 10.48, 34.02], [-0.22, 7.33, 33.97], [-6.81, 5.0, 33.95], [-4.69, 8.07, 34.04], [-1.36, 8.15, 32.15], [-5.76, 4.13, 32.04], [-3.51, 7.32, 32.19], [3.13, 4.99, 32.22], [-7.11, 7.35, 30.19], [-4.74, 10.46, 30.41], [-4.84, 8.25, 30.54], [-2.51, 11.23, 30.18], [3.07, 4.94, 28.65], [1.03, 4.01, 28.87]], "largest_force_eV_per_A": 0.058}, "notes_on_the_results": {"warnings": ["r²SCAN inverts InGaSb₂'s bands, at least with spin–orbit coupling, so its shifts are those of its p and s levels at Γ, which were told apart once beforehand. Its edges are less sure for that.", "In the slab of Cu₂ZnGeS₄, the elements' potentials have shifted from the bulk's by amounts that differ by 0.29 eV, and their mean places its edges.", "Cu₂ZnGeS₄'s bare levels, and so the dipole, are those of its partly filled plane, and may be far from a real surface's. So may the line-up, where the crystals hardly bond."]}, "run_times": ["structure search with the learned potential PET-MAD and D3 (156 atoms): 236 s on 16 vCPUs (AMD EPYC).", "r²SCAN+rVV10 potentials and edges of a bulk crystal in our DFT code, 2 runs (4 to 8 atoms): 4 to 7 s each on 16 vCPUs (AMD EPYC).", "HSE06 band edges of a bulk crystal in our DFT code, 2 runs (4 to 8 atoms): 6 to 18 s each on 16 vCPUs (AMD EPYC).", "r²SCAN+rVV10 relaxation of a slab in our DFT code, 5 runs (60 to 156 atoms): 73 to 617 s each on 16 vCPUs (Intel Xeon).", "r²SCAN+rVV10 single point of a slab in our DFT code, 5 runs (60 to 156 atoms): 94 to 466 s each on 16 vCPUs (Intel Xeon)."]}